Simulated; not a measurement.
{"formula": "Fr2AgAsS4", "space_group": "P-1", "property": "Bader charges", "method": {"name": "r²SCAN+rVV10, with Bader's analysis of the density", "program": "our DFT code", "known_error": "In our tests on over 100 crystals, our DFT code's and VASP's mean charges of an element differed by 0.01 e in the median, and by about 0.3 e at most, in perchlorates, where our DFT code's match a calculation with all the electrons."}, "notes": ["Sites are numbered by element in the order of the structure's list, and are given only where an element's atoms differ by 0.05 e or more.", "A Bader charge is not an oxidation state: in a salt it's usually smaller, and in an alloy it also counts how the atoms share the space.", "Our own script averages the atoms' charges, and gives any maximum of the density on a bond between two like atoms of a non-metal or metalloid to those atoms.", "The values leave out spin–orbit coupling.", "The remaining notes are on the crystal's structure and ground state.", "Nearly all the compounds of Fr from which the hull is built are copies of like elements' compounds, so a missing competing phase is likelier than usual.", "r²SCAN+rVV10 puts Cu's and Ag's filled d levels too high, so such a compound's gap is typically 0.6 to 1.1 eV too narrow, and can close."], "structure": {"cell": {"a": 6.818, "b": 7.262, "c": 11.018, "alpha": 74.45, "beta": 75.81, "gamma": 71.45}, "sites": [["Fr", "2i", 0.2206, 0.2509, 0.0964], ["Fr", "2i", 0.2624, 0.0112, 0.6918], ["Ag", "2i", 0.1345, 0.5809, 0.5797], ["As", "2i", 0.3576, 0.6303, 0.2707], ["S", "2i", 0.2448, 0.8516, 0.3901], ["S", "2i", 0.2385, 0.7467, 0.0933], ["S", "2i", 0.2595, 0.3648, 0.3838], ["S", "2i", 0.2986, 0.4558, 0.772]], "relaxed_in": "r²SCAN+rVV10", "starting_structure": "a guess, made by putting other elements into another crystal's structure, with its cell estimated from like compounds, by learned potentials and a fit to DFT's volumes"}, "values": {"mean_charges_e": {"Fr": 0.83, "Ag": 0.4, "As": 1.19, "S": -0.81}, "charges_of_unlike_sites_e": {"S1": -0.8, "S2": -0.87, "S3": -0.77, "S4": -0.8}, "mean_basin_volumes_Å3": {"Fr": 41.5, "Ag": 22.2, "As": 14.3, "S": 31.4}}, "ground_state": {"method": "r²SCAN+rVV10", "program": "our DFT code", "energy_above_hull_meV_per_atom": 0, "magnetic_order": "none"}, "run_times": {"this_property": ["Our DFT code, r²SCAN+rVV10 single point with Bader charges (16 atoms, 90 k-points): 42 s on 16 vCPUs (Intel Xeon)."]}}